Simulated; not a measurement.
{"series": "Paramagnetic pairs with Mg on a site of Ga in wurtzite GaN, at the charge 0", "what_changes": "its partner (a small v is a vacancy)", "about": "These values are gathered from the members' own records, and the series may have further members that aren't given here. A pair of members is compared in the methods that have both. The methods disagree on it if two put it in opposite orders, each by more than any stated margin, and it's otherwise too close to tell if one is within that margin. Signs are counted likewise. A percentage is null where the mean size is within the margin. Agreement between methods doesn't show that they're right.", "quantities": [{"quantity": "the principal hyperfine coupling of ⁶⁹Ga, for the shell and along the axis where it's largest in HSE06, in MHz", "methods_and_checks": ["These are calculated by DFT in VASP, in HSE06, a dielectric-dependent PBE0, r²SCAN and PBEsol, all at HSE06's static structure, with no spin–orbit coupling. Even in the hybrids, a small isotropic part can be off by tens of per cent or more for that reason, as each record's tests on radicals show. Each cell has one k-point. For the same spin density a coupling goes as 1/S. Against measured couplings, HSE06's median error in size was 7% for nuclei other than transition-metal guests' own, which passed our check, and 39% for those, which missed it: d³ and d⁵ ions were too small, and the d⁷ and d⁸ ions of Co, Ni and Cu too large."], "members": [{"member": "Al_Ga, S = 1/2", "note": "its spin is spread widely; perhaps not the lowest state", "HSE06": -37.0}, {"member": "As_N, S = 1/2", "HSE06": -43.3, "DD-PBE0": -41.4, "r²SCAN": -42.1, "PBEsol": -29.6}, {"member": "B_Ga, S = 1/2", "HSE06": -107.0, "DD-PBE0": -104.0, "r²SCAN": -110.0, "PBEsol": -87.7}, {"member": "Ca_Ga, S = 1", "HSE06": -52.2, "DD-PBE0": -50.0, "r²SCAN": -51.9, "PBEsol": -39.4}, {"member": "Cd_Ga, S = 1", "HSE06": -51.3, "DD-PBE0": -49.7, "r²SCAN": -51.9, "PBEsol": -36.9}, {"member": "F_N, S = 1/2", "note": "never the lowest charge", "HSE06": 2245.0, "DD-PBE0": 2184.0, "r²SCAN": 2303.0, "PBEsol": 1916.0}, {"member": "Fe_Ga, S = 2", "HSE06": 22.9, "DD-PBE0": 21.9, "r²SCAN": 23.6, "PBEsol": 23.4}, {"member": "In_Ga, S = 1/2", "note": "its one k-point may be rough; its spin is spread widely; perhaps not the lowest state", "HSE06": -45.0}, {"member": "Mn_Ga, S = 3/2", "HSE06": 33.4, "r²SCAN": 39.3, "PBEsol": 40.4}, {"member": "P_N, S = 1/2", "HSE06": -47.4, "DD-PBE0": -45.5, "r²SCAN": -48.7, "PBEsol": -33.7}, {"member": "Sc_Ga, S = 1/2", "note": "its spin is spread widely; perhaps not the lowest state", "HSE06": -40.3}, {"member": "Zn_Ga, S = 1", "note": "its spin is spread widely", "HSE06": -54.0, "DD-PBE0": -50.5, "r²SCAN": -50.1, "PBEsol": -35.5}]}, {"quantity": "the principal hyperfine coupling of ¹⁴N, for the shell and along the axis where it's largest in HSE06, in MHz", "methods_and_checks": ["These are calculated by DFT in VASP, in HSE06, a dielectric-dependent PBE0, r²SCAN and PBEsol, all at HSE06's static structure, with no spin–orbit coupling. Even in the hybrids, a small isotropic part can be off by tens of per cent or more for that reason, as each record's tests on radicals show. Each cell has one k-point. For the same spin density a coupling goes as 1/S. Against measured couplings, HSE06's median error in size was 7% for nuclei other than transition-metal guests' own, which passed our check, and 39% for those, which missed it: d³ and d⁵ ions were too small, and the d⁷ and d⁸ ions of Co, Ni and Cu too large."], "members": [{"member": "Al_Ga, S = 1/2", "note": "its spin is spread widely; perhaps not the lowest state", "HSE06": 7.95}, {"member": "As_N, S = 1/2", "HSE06": 14.3, "DD-PBE0": 14.0, "r²SCAN": 16.3, "PBEsol": 12.7}, {"member": "B_Ga, S = 1/2", "HSE06": 108.0, "DD-PBE0": 103.0, "r²SCAN": 128.0, "PBEsol": 75.6}, {"member": "Ca_Ga, S = 1", "HSE06": 49.0, "DD-PBE0": 46.4, "r²SCAN": 56.4, "PBEsol": 31.0}, {"member": "Cd_Ga, S = 1", "note": "In PBEsol this coupling differs between the one k-point and a mesh by 11% of the larger.", "HSE06": 37.6, "DD-PBE0": 34.1, "PBEsol": 19.4}, {"member": "F_N, S = 1/2", "note": "never the lowest charge", "HSE06": 40.9, "DD-PBE0": 40.5, "r²SCAN": 43.4, "PBEsol": 37.4}, {"member": "Fe_Ga, S = 2", "HSE06": 9.06, "DD-PBE0": 8.68, "r²SCAN": 9.7, "PBEsol": 7.19}, {"member": "In_Ga, S = 1/2", "note": "its one k-point may be rough; its spin is spread widely; perhaps not the lowest state. In PBEsol this coupling differs between the one k-point and a mesh by 24% of the larger.", "HSE06": 10.8}, {"member": "Mn_Ga, S = 3/2", "HSE06": -8.62, "DD-PBE0": -7.25, "r²SCAN": -5.78, "PBEsol": -4.71}, {"member": "P_N, S = 1/2", "HSE06": 12.6, "DD-PBE0": 12.3, "r²SCAN": 14.5, "PBEsol": 11.1}, {"member": "Sc_Ga, S = 1/2", "note": "its spin is spread widely; perhaps not the lowest state", "HSE06": 6.94}, {"member": "Zn_Ga, S = 1", "note": "its spin is spread widely. In PBEsol this coupling differs between the one k-point and a mesh by 11% of the larger.", "HSE06": 39.1, "DD-PBE0": 35.1, "r²SCAN": 37.2, "PBEsol": 19.7}]}]}